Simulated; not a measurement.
{"property": "local vibrational modes of a defect", "host": "wurtzite AlN", "formula": "AlN", "defect": "Ga on a site of Al paired with an interstitial N", "symbol": "Ga_Al–N_i", "charge": "-3", "space_group_of_the_host": "P6_3mc", "series": ["Local modes of an interstitial N paired with another defect, in wurtzite AlN", "Local modes of Ga_Al–N_i in wurtzite AlN, by charge", "Local modes of Ga_Al–N_i(-3) across hosts"], "method": "Every value is calculated by DFT, and not measured, in the plane-wave PAW program VASP 6.6.1, and is in the meta-GGA r²SCAN unless it's under another method's name. The cell has 72 sites, on the lattice of r²SCAN in our DFT code, with one mean-value k-point, a cutoff of 500 eV and the PAW files Al, Ga_d_GW and N_GW_new. Its charge has a uniform background, and its forces no correction for that. Each run began with a rough one in PBEsol, from neutral atoms, whose mismatch in charge can set off a BRMIX warning there. The form and spin that it starts from were the lowest at this charge in HSE06, in a search of many sites, shapes and spins in our DFT code, on an earlier build, in which this charge is stable for some Fermi levels. That leaves out states whose carrier spreads into the host's bands. Such a search misses a lower form in about 4% of cases. r²SCAN relaxed that start, and moved the light atom (N#1) by ±0.02 Å along three axes. The other force constants began as the perfect supercell's in r²SCAN, with guessed springs for new bonds. Those that a local mode needs were then calculated, by further moves along it, until at least 95% of it lay along calculated moves. That analysis is by our own code. To compare methods, the screened hybrid HSE06 and the GGAs PBEsol and RPBE were each set to relax the defect in that cell, and to move it there along the highest of those modes, up to three (only the highest of a degenerate set), allowing for a small change in their shape. All keep that one lattice. Each method's own would change its values. There is no dispersion term, spin–orbit coupling, temperature or zero-point expansion of the lattice.", "lab_check": "For modes of heavier atoms, r²SCAN passed a check against 45 measured lines in semiconductors, with none in an oxide. It found no mode for one. Its harmonic values of the rest were 2.0% off on average and 9% at worst, and its changes between defects in one host were 8% off, with the right sign in 269 of the 270 that were over 3%. HSE06 was about 2% off, and PBEsol and RPBE 3 to 4% too low. Over both H and heavier atoms, 45 isotope shifts were 4.6% off. Most of the measured lines were read in abstracts, reviews and tables, and no mode in a gap of the host's bands was among them.", "known_error": "In 95 defects in oxides, nitrides and other crystals with wide gaps, a cell of about twice this size changed local modes by 0.5% on average and 2.6% at most, but for one that relaxed otherwise. A 2×2×2 k-mesh changed those of about 120 defects by 0.2% on average and 3% at most. Harder PAW files at 950 eV changed 115 defects' modes by 0.5% on average and 7% at most. Moving every atom changed three defects' by at most 0.2%. A mode near a band's edge can count as local in one cell and not in another, and one can be missed if it's weakly localised, above all in a gap, or if it lies mostly on a displaced neighbour. Under 1,000 cm⁻¹ HSE06's values, which come from its forces, are now and then rough. ", "definitions": "A local mode here lies outside the perfect crystal's phonon bands (over 1% above their top, or in a gap and 2.5% clear of them), and has at least 30% of its kinetic energy on the light atoms and their neighbours. The defect's other atoms may have modes of their own, which are given apart, and only where they were calculated and lie over 2% above the bands. The point group is that of the atoms within about 3 Å of the defect, to 0.05 Å. Modes that it makes degenerate are given as one, at their mean, since the cell's shape and its k-points can split them, and can lower the point group too. Wavenumbers are harmonic unless they're called anharmonic, and are for each element's commonest isotope. Whether a mode shows in infrared absorption or Raman scattering isn't calculated. A light atom's force constants and own wavenumbers are with every other atom held, along its three principal axes, and aren't lines of a spectrum. Its quartiles are those of the wavenumbers among which its kinetic energy along that axis is shared once all atoms move. Inside the host's bands these are rough, since they rest mostly on the perfect crystal's force constants, and are no sharp lines. A small v is a vacancy.", "structure_in_r²SCAN": {"shape": "One N lies between the sites, with 5 Al at 1.79 to 2.04 Å. One Ga lies on a 4-fold site of Al, with 4 N at 1.94 to 1.95 Å. Those two atoms are 2.75 Å apart. Of the host's other atoms, these have drawn together: Al–N from 3.08 to 1.89 Å. Of the host's other atoms, these have drawn apart: Al–N from 1.90 to 3.19 Å.", "point_group": "C1, but within 0.15 Å of Cs", "atoms_Å": {"N#1": "0.000 0.000 0.000", "Al#2": "1.011 0.588 -1.350", "Al#3": "-0.363 1.361 1.392", "Al#4": "1.009 -0.989 1.394", "Al#5": "-0.337 -1.794 -0.882", "Al#6": "-1.733 0.593 -0.888", "N#7": "1.336 0.777 1.819", "Ga#8": "-1.987 -1.157 1.515", "N#9": "-0.450 -2.222 1.000", "N#10": "-2.159 0.704 0.994"}, "largest_force_left_eV/Å": 0.004}, "electrons_in_r²SCAN": {"net_spin_μB": 0, "least_gap_within_one_spin_at_the_k_point_eV": 3.7, "energies_of_other_net_spins_above_it_unrelaxed_eV": {"2 μB": 4.02}}, "top_of_the_host's_phonon_bands_in_r²SCAN": "898 cm⁻¹, from the force constants of a perfect cell of 160 sites. Those lack the long-range field of the longest longitudinal optical waves, which may lie higher, or in a gap. Without that field a gap among the optical bands can also close, and a mode in it then isn't listed.", "local_modes": [{"r²SCAN_wavenumber_cm⁻¹": 964, "degeneracy": 1, "lies": "7% above the host's phonon bands", "motion": "It mainly stretches Al#2–N#1.", "shares_of_its_kinetic_energy": {"N#9": 0.27, "N#1": 0.26, "N#10": 0.25, "Al#2": 0.05, "N#7": 0.03}, "moves_for_a_longest_of_1": {"N#1": "-0.59 -0.36 0.70", "Al#2": "0.19 0.11 -0.24", "Al#3": "-0.09 0.06 -0.01", "Al#4": "0.00 -0.10 -0.01", "Al#5": "0.02 -0.05 0.01", "Al#6": "-0.03 0.04 0.01", "N#7": "0.27 0.13 0.08", "N#9": "0.01 0.95 -0.31", "N#10": "0.79 -0.46 -0.31"}, "changes_of_bonds_with_those_moves": {"N#1–Al#2": 1.3, "N#1–Al#3": -0.31, "N#1–Al#4": -0.34}, "direction_of_N#1's_move": "44° from the c axis", "isotopes_in_r²SCAN": [{"change": "¹⁵N in place of ¹⁴N at N#1", "wavenumber_cm⁻¹": 956, "shift_cm⁻¹": -7.4}], "by_method_cm⁻¹": {"r²SCAN": 964, "HSE06": 963, "PBEsol": 936, "RPBE": 946}, "methods'_range_as_%_of_their_mean": 2.9}], "modes_above_the_bands_on_the_defect's_other_atoms": [{"r²SCAN_wavenumber_cm⁻¹": 1059, "atom_with_the_largest_share": "N (73%), 2.4 Å from the nearest light atom, with Al at 1.74 Å, Al at 1.85 Å, Al at 1.85 Å and Al at 1.89 Å"}], "light_atoms_in_r²SCAN": [{"atom": "N#1", "neighbours_Å": {"Al#2": 1.786, "Al#3": 1.98, "Al#4": 1.985, "Al#5": 2.027, "Al#6": 2.036}, "principal_axes": [{"axis": "-0.36 -0.21 0.91", "force_constant_eV/Å²": 33.4, "own_wavenumber_cm⁻¹": 805, "quartiles_cm⁻¹": [670, 890, 960]}, {"axis": "-0.70 -0.58 -0.41", "force_constant_eV/Å²": 19.5, "own_wavenumber_cm⁻¹": 616, "quartiles_cm⁻¹": [500, 530, 730]}, {"axis": "-0.61 0.79 -0.06", "force_constant_eV/Å²": 17.8, "own_wavenumber_cm⁻¹": 588, "quartiles_cm⁻¹": [490, 510, 660]}]}], "bonds_by_method_Å": {"N#1–Al#2": {"r²SCAN": 1.786, "HSE06": 1.785, "PBEsol": 1.795, "RPBE": 1.795}}, "host_crystal": {"primitive_cell_Å": ["3.1071 0.0000 0.0000", "-1.5536 2.6908 0.0000", "0.0000 0.0000 4.9789"], "supercell_matrices": {"72 sites": [[-3, -1, -1], [3, 1, -1], [0, -3, 1]]}}, "run_times": ["r²SCAN relaxation, force constants and local modes, in VASP, in the small cell (73 atoms): 1,956 s on 16 vCPUs (AMD EPYC).", "HSE06 relaxation and displacements, in VASP, in the small cell (73 atoms): 786 s on 16 vCPUs (AMD EPYC).", "PBEsol relaxation and displacements, in VASP, in the small cell (73 atoms): 105 s on 16 vCPUs (Intel Xeon).", "RPBE relaxation and displacements, in VASP, in the small cell (73 atoms): 197 s on 16 vCPUs (AMD EPYC).", "r²SCAN single point at another spin, in VASP, in the small cell (73 atoms): 89 s on 16 vCPUs (Intel Xeon)."]}